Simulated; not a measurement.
{"material": "Im-3m Nb(110) on R-3m CuGaO₂(01-12)", "family": "metals on semiconductors and insulators", "design": {"substrate": "CuGaO2", "film": "Nb", "fit": 1}, "method": "One abrupt interface between two stoichiometric slabs in vacuum, at 0 K, with the film strained to the substrate. Indices are on the axes of each space group's standard setting. Each crystal was relaxed beforehand in r²SCAN+rVV10 in VASP. The learned potential PET-MAD ranked its faces and endings, and with D3 chose the arrangement, and but for magnetic metals and some other magnets set the film's thinning and inner displacements and each slab's far face, which DFT holds as they are. r²SCAN+rVV10 in our DFT code (PAW, 480 eV, dipole correction) relaxed up to 6 Å on each side of the interface, and the same atoms of each slab alone, for up to three pairs of endings. The values are those of the pair with the highest work of separation less the cost of its two cuts, which is the potential's less what the bare slabs gain in DFT. Band edges are those of the unstrained bulk crystals in HSE06, plus any spin–orbit shift from r²SCAN in VASP, lined up by the atoms' potentials in each slab's middle, and followed to the interface along any field there.", "check_against_measurements": {"summary": "The barriers were compared with published measurements on 249 pairs, whatever face was measured and with a pair's two barriers related by its measured gap, and were 0.45 eV off for electrons and 0.53 for holes (root mean square), with the largest misses on wide gaps. Their differences between two substrates under one metal beat predicting none, though for electrons only narrowly without the gaps of over 5 eV, but those between two metals on one substrate didn't: they were 0.44 eV off against 0.38, though 70% of those measured at 0.2 eV or more had the right sign. The works were compared with those of 62 pairs, mostly from liquid drops on ceramics or glass and then raised by 28% (the median by which the solid metals' calculated surface energies exceed their liquids' measured surface tensions), and were 0.76 J/m² too high on average, most of all on nitrides, SiC and diamond, and their differences were worse than predicting none (1.04 against 0.54 J/m²). The dipole is unchecked. Where two metals' barriers were calculated to differ by 0.65 eV or more, the measured difference was typically a third of that, so a ranking of metals is the calculation's, and may not hold in real contacts. The 25 electron barriers that were calculated at 0.6 eV or less, with 1.5 eV or more for holes, were 0.5 eV too low on average. About a fifth of the library was added after this comparison: most of its magnets, ordered alloys and semimetals, every crystal of over 24 atoms, and those with Pr, Nd or a noble gas. Eleven electron barriers with those metals, seven of them Cr's, were then 0.77 eV off, or 0.43 without Cr on BN, which was 2.2 eV too low. Three more were stopped unfinished.", "properties": {"electron barrier": {"bar": "missed, with an error in a change of substrate of 0.63 eV, against a bar of 0.40 and 1.31 for predicting no change", "least_change_taken_as_resolved": "0.65 eV"}, "hole barrier": {"bar": "missed, with an error in a change of substrate of 0.80 eV, against a bar of 0.40 and 1.71 for predicting no change", "least_change_taken_as_resolved": "0.8 eV"}}, "failed": {"a barrier's change between two metals on one substrate": "an error of 0.44 eV, against a bar of 0.40 and 0.38 for predicting no change", "work of separation": "an error in a change of 1.04 J/m², against a bar of 0.45 and 0.54 for predicting no change"}}, "known_limit": "Against measurements of liquid metals on crystals with a gap, this method's works of separation did worse than predicting no change. They are those of ideal, clean faces, and can be many times the measured ones, above all on diamond, SiC and nitrides. Our DFT code often warns that a k-mesh, which is shifted off Γ, lacks the crystal's symmetry. For 107 bulk crystals with that warning, the HSE06 gaps were within 0.1 eV of VASP's. Its effect on the slabs is untested.", "warnings": ["Nothing tests how far the two crystals would react in time, or whether this interface could be grown. Other faces, endings or oxygen contents can give very different values."], "caution": "Some of these results are doubtful; see the notes after them.", "substrate": {"formula": "CuGaO2", "space_group": "R-3m", "lattice_lengths_A": [2.96, 2.96, 17.18], "face": "(01-12)", "cells_in_the_ending": 1, "outer_planes_before_relaxing": "O, CuGa at 0.5 Å, O at 1.1 Å, O at 2.5 Å", "on_the_relaxed_bare_face": "each element's outermost atom lies at a depth of 0.0 Å for O, 0.6 Å for Cu and 0.6 Å for Ga", "hse06_gap_eV": 2.44, "r2scan_rvv10_gap_without_spin_orbit_coupling_eV": 1.27, "spin_orbit_coupling_included": true, "bare_ionisation_energy_eV": 5.91, "bare_electron_affinity_eV": 3.47}, "film": {"formula": "Nb", "space_group": "Im-3m", "lattice_lengths_A": [3.294, 3.294, 3.294], "face": "(110)", "cells_in_the_ending": 1, "outer_planes_before_relaxing": "Nb, Nb at 2.3 Å", "note": "The lattice lengths are the unstrained crystal's, and the bare levels the strained film's.", "bare_work_function_eV": 4.67}, "fit": "9 cells of Nb(110) on 4 of CuGaO₂(01-12), with [1-1-1] along [4-1-3-1], in 70.8 Å² and 189 atoms; the film is strained by +4.3% and −1.8% in the plane and −1.7% along its normal", "values": {"electron_barrier_eV": 0.85, "hole_barrier_eV": 1.59, "work_of_separation_J_per_m2": 2.39, "shortest_distance_across_A": 2.04, "interface_dipole_eV": 0.35}, "standard_errors": {}, "definitions": {"electron_barrier_eV": "The substrate's conduction edge less the Fermi level.", "hole_barrier_eV": "The Fermi level less the substrate's valence edge.", "work_of_separation_J_per_m2": "The energy to part the interface into two relaxed slabs, with the film still strained.", "shortest_distance_across_A": "The shortest distance between an atom of the substrate and one of the film.", "interface_dipole_eV": "How far joining raises the film's levels against the substrate's, from where a common vacuum level puts them."}, "search": ["the learned potential PET-MAD, with D3's dispersion, relaxed 32 placings, and has a work of separation of 2.38 J/m² for this one", "CuGaO₂ ends, before relaxing and in one cell of its face, in O, CuGa at 0.5 Å, O at 1.1 Å, O at 2.5 Å"], "other_endings": [], "bonding": "shortest distance across 2.04 Å (Nb–O, the film's atom first); contacts within 1.17 times their covalent radii and 0.7 Å of both atoms' shortest: Nb–O 12.7 per nm² at 2.04–2.30 Å, Nb–Cu 5.7 per nm² at 2.58–2.82 Å, Nb–Ga 7.1 per nm² at 2.66–3.00 Å", "structure": {"cell_A": [[5.92, 5.976, 0.0], [-5.92, 5.976, 0.0], [0.0, 0.0, 46.08]], "symbols": "O Cu Ga O O Cu Ga O O Cu Ga O O Cu Ga O O Cu Ga O O Cu Ga O O Cu Ga O O Cu Ga O O Cu Ga O O Cu Ga O O Cu Ga O O Cu Ga O O Cu Ga O O Cu Ga O O Cu Ga O O Cu Ga O O Cu Ga O O Cu Ga O O Cu Ga O O Cu Ga O O Cu Ga O O Cu Ga O O Cu Ga O O Cu Ga O O Cu Ga O O Cu Ga O O Cu Ga O O Cu Ga O O Cu Ga O O Cu Ga O O Cu Ga O O Cu Ga O O Cu Ga O O Cu Ga O O Cu Ga O O Cu Ga O Nb Nb Nb Nb Nb Nb Nb Nb Nb Nb Nb Nb Nb Nb Nb Nb Nb Nb Nb Nb Nb Nb Nb Nb Nb Nb Nb Nb Nb Nb Nb Nb Nb Nb Nb Nb Nb Nb Nb Nb Nb Nb Nb Nb Nb", "substrate_atoms": 144, "positions_from_the_learned_potential_A": [[-2.96, 7.83, 7.14], [-2.96, 6.06, 7.71], [-1.48, 8.84, 7.73], [0.0, 10.2, 8.09], [-1.48, 8.59, 9.64], [-1.48, 6.81, 10.14], [2.96, 3.85, 10.08], [4.44, 5.04, 10.62], [2.96, 3.35, 12.02], [-2.96, 7.55, 12.55], [4.44, 4.57, 12.55], [-0.0, 11.76, 13.08], [-1.48, 10.06, 14.47], [-1.48, 8.29, 15.0], [2.96, 5.3, 15.0], [-1.48, 6.51, 15.53], [2.96, 4.82, 16.93], [2.96, 3.04, 17.46], [-1.48, 6.03, 17.46], [-0.0, 7.25, 17.99], [4.44, 5.55, 19.39], [-1.48, 9.75, 19.91], [-2.96, 6.77, 19.91], [-1.48, 7.98, 20.44], [-2.96, 6.28, 21.84], [2.96, 4.51, 22.37], [-1.48, 7.5, 22.37], [-0.01, 8.72, 22.89], [-1.48, 7.06, 24.27], [4.45, 5.26, 25.01], [-2.96, 8.27, 24.8], [-1.47, 9.43, 25.54], [-2.97, 7.57, 26.61], [-2.98, 5.81, 27.18], [-1.43, 8.5, 27.38], [0.69, 11.05, 28.68], [-0.0, 1.85, 7.14], [0.0, 0.08, 7.71], [1.48, 2.86, 7.73], [2.96, 4.23, 8.09], [1.48, 2.61, 9.64], [-4.44, 6.81, 10.14], [-0.0, 3.85, 10.08], [1.48, 5.04, 10.62], [0.0, 3.35, 12.02], [-0.0, 1.58, 12.55], [1.48, 4.57, 12.55], [2.96, 5.78, 13.08], [1.48, 4.09, 14.47], [1.48, 2.31, 15.0], [0.0, 5.3, 15.0], [-4.44, 6.51, 15.53], [0.0, 4.82, 16.93], [0.0, 3.04, 17.46], [-4.44, 6.03, 17.46], [-2.96, 7.25, 17.99], [1.48, 5.55, 19.39], [1.48, 3.78, 19.91], [-0.0, 0.79, 19.91], [1.48, 2.0, 20.44], [0.0, 0.31, 21.84], [-0.0, 4.51, 22.37], [1.48, 1.52, 22.37], [-2.96, 8.73, 22.9], [-4.45, 7.02, 24.28], [1.55, 5.22, 24.86], [-0.0, 2.29, 24.8], [1.52, 3.45, 25.47], [-0.1, 1.73, 26.66], [0.02, 11.81, 27.06], [1.43, 2.63, 27.4], [2.98, 4.71, 28.68], [-0.0, 7.83, 7.14], [0.0, 6.06, 7.71], [1.48, 8.84, 7.73], [-2.96, 4.23, 8.09], [1.48, 8.59, 9.64], [1.48, 6.81, 10.14], [-0.0, 9.82, 10.08], [-4.44, 5.04, 10.62], [0.0, 9.33, 12.02], [0.0, 7.55, 12.55], [-4.44, 4.57, 12.55], [-2.96, 5.78, 13.08], [1.48, 10.06, 14.47], [1.48, 8.29, 15.0], [0.0, 11.28, 15.0], [1.48, 6.51, 15.53], [0.0, 10.79, 16.93], [-0.0, 9.02, 17.46], [1.48, 6.03, 17.46], [2.96, 7.25, 17.99], [-4.44, 5.55, 19.39], [1.48, 9.75, 19.91], [-0.0, 6.77, 19.91], [1.48, 7.98, 20.44], [0.0, 6.28, 21.84], [-0.0, 10.49, 22.37], [1.48, 7.5, 22.37], [2.97, 8.71, 22.88], [1.5, 6.99, 24.28], [-4.45, 5.25, 24.84], [0.04, 8.28, 24.82], [1.47, 9.46, 25.3], [0.02, 7.48, 26.58], [-0.14, 5.99, 28.0], [1.47, 7.89, 27.79], [-2.73, 4.26, 28.21], [2.96, 7.83, 7.14], [2.96, 6.06, 7.71], [-1.48, 2.86, 7.73], [0.0, 4.23, 8.09], [-1.48, 2.61, 9.64], [4.44, 6.81, 10.14], [-2.96, 3.85, 10.08], [-1.48, 5.04, 10.62], [-2.96, 3.35, 12.02], [2.96, 7.55, 12.55], [-1.48, 4.57, 12.55], [-0.0, 5.78, 13.08], [-1.48, 4.09, 14.47], [-1.48, 2.31, 15.0], [-2.96, 5.3, 15.0], [4.44, 6.51, 15.53], [-2.96, 4.82, 16.93], [-2.96, 3.04, 17.46], [4.44, 6.03, 17.46], [-0.0, 1.27, 17.99], [-1.48, 5.55, 19.39], [-1.48, 3.78, 19.91], [2.96, 6.77, 19.91], [-1.48, 2.0, 20.44], [2.96, 6.28, 21.84], [-2.96, 4.51, 22.37], [-1.48, 1.52, 22.37], [-0.0, 2.74, 22.91], [4.43, 7.02, 24.31], [-1.54, 5.29, 24.79], [2.91, 8.29, 24.8], [-1.51, 3.52, 25.35], [3.03, 7.73, 26.71], [3.38, 5.95, 27.3], [-1.51, 3.07, 27.23], [0.04, 4.09, 27.71], [-0.35, 7.54, 38.94], [-0.02, 5.88, 36.75], [-0.35, 7.54, 34.44], [-0.04, 5.88, 32.17], [-0.39, 7.71, 29.93], [2.28, 6.21, 38.94], [2.61, 4.55, 36.75], [2.28, 6.21, 34.44], [2.57, 4.53, 32.15], [2.14, 6.15, 29.93], [-2.32, 5.54, 38.94], [-1.99, 3.89, 36.75], [-2.32, 5.55, 34.44], [-1.96, 3.86, 32.1], [-2.2, 5.52, 29.87], [0.31, 4.22, 38.94], [0.64, 2.56, 36.75], [0.31, 4.22, 34.44], [0.66, 2.49, 32.17], [0.27, 4.06, 29.77], [-2.98, 8.86, 38.94], [-2.65, 7.21, 36.75], [-2.98, 8.87, 34.44], [-2.64, 7.22, 32.17], [-3.02, 8.86, 29.83], [1.63, 9.53, 38.94], [1.96, 7.87, 36.75], [1.62, 9.53, 34.44], [1.94, 7.88, 32.17], [1.7, 9.63, 29.81], [-1.66, 2.22, 38.94], [4.59, 6.54, 36.75], [-1.66, 2.23, 34.44], [4.59, 6.48, 32.1], [-1.57, 1.95, 30.04], [-4.95, 6.87, 38.94], [-4.62, 5.22, 36.75], [-4.95, 6.88, 34.44], [-4.59, 5.22, 32.12], [-4.86, 6.8, 29.82], [-1.0, 10.86, 38.94], [-0.68, 9.2, 36.75], [-1.01, 10.86, 34.44], [-0.69, 9.26, 32.1], [4.82, 4.88, 29.62]], "relaxed_positions_A": [[-2.96, 7.83, 7.14], [-2.96, 6.06, 7.71], [-1.48, 8.84, 7.73], [0.0, 10.2, 8.09], [-1.48, 8.59, 9.64], [-1.48, 6.81, 10.14], [2.96, 3.85, 10.08], [4.44, 5.04, 10.62], [2.96, 3.35, 12.02], [-2.96, 7.55, 12.55], [4.44, 4.57, 12.55], [0.0, 11.76, 13.08], [-1.48, 10.06, 14.47], [-1.48, 8.29, 15.0], [2.96, 5.3, 15.0], [-1.48, 6.51, 15.53], [2.96, 4.82, 16.93], [2.96, 3.04, 17.46], [-1.48, 6.03, 17.46], [0.0, 7.25, 17.99], [4.44, 5.55, 19.39], [-1.48, 9.75, 19.91], [-2.96, 6.77, 19.91], [-1.48, 7.98, 20.44], [-2.96, 6.28, 21.84], [2.96, 4.51, 22.37], [-1.48, 7.5, 22.37], [-0.01, 8.72, 22.89], [-1.47, 7.06, 24.27], [4.45, 5.26, 24.98], [-2.95, 8.28, 24.81], [-1.46, 9.45, 25.53], [-2.96, 7.57, 26.61], [-3.0, 5.79, 27.14], [-1.43, 8.47, 27.41], [0.6, 10.98, 28.64], [-0.0, 1.85, 7.14], [0.0, 0.08, 7.71], [1.48, 2.86, 7.73], [2.96, 4.23, 8.09], [1.48, 2.61, 9.64], [-4.44, 6.81, 10.14], [-0.0, 3.85, 10.08], [1.48, 5.04, 10.62], [0.0, 3.35, 12.02], [0.0, 1.58, 12.55], [1.48, 4.57, 12.55], [2.96, 5.78, 13.08], [1.48, 4.09, 14.47], [1.48, 2.31, 15.0], [0.0, 5.3, 15.0], [-4.44, 6.51, 15.53], [0.0, 4.82, 16.93], [0.0, 3.04, 17.46], [-4.44, 6.03, 17.46], [-2.96, 7.25, 17.99], [1.48, 5.55, 19.39], [1.48, 3.78, 19.91], [0.0, 0.79, 19.91], [1.48, 2.0, 20.44], [0.0, 0.31, 21.84], [0.0, 4.51, 22.37], [1.48, 1.52, 22.37], [-2.96, 8.73, 22.9], [-4.45, 7.03, 24.28], [1.54, 5.23, 24.84], [-0.0, 2.31, 24.8], [1.53, 3.47, 25.43], [-0.08, 1.73, 26.63], [0.06, 11.84, 27.05], [1.42, 2.65, 27.4], [2.96, 4.68, 28.64], [-0.0, 7.83, 7.14], [0.0, 6.06, 7.71], [1.48, 8.84, 7.73], [-2.96, 4.23, 8.09], [1.48, 8.59, 9.64], [1.48, 6.81, 10.14], [-0.0, 9.82, 10.08], [-4.44, 5.04, 10.62], [0.0, 9.33, 12.02], [0.0, 7.55, 12.55], [-4.44, 4.57, 12.55], [-2.96, 5.78, 13.08], [1.48, 10.06, 14.47], [1.48, 8.29, 15.0], [0.0, 11.28, 15.0], [1.48, 6.51, 15.53], [0.0, 10.79, 16.93], [0.0, 9.02, 17.46], [1.48, 6.03, 17.46], [2.96, 7.25, 17.99], [-4.44, 5.55, 19.39], [1.48, 9.75, 19.91], [0.0, 6.77, 19.91], [1.48, 7.98, 20.44], [0.0, 6.28, 21.84], [0.0, 10.49, 22.37], [1.48, 7.5, 22.37], [2.97, 8.72, 22.87], [1.51, 7.0, 24.28], [-4.45, 5.26, 24.82], [0.04, 8.29, 24.82], [1.48, 9.48, 25.26], [0.04, 7.51, 26.58], [-0.21, 6.01, 27.97], [1.48, 7.9, 27.79], [-2.77, 4.26, 28.2], [2.96, 7.83, 7.14], [2.96, 6.06, 7.71], [-1.48, 2.86, 7.73], [0.0, 4.23, 8.09], [-1.48, 2.61, 9.64], [4.44, 6.81, 10.14], [-2.96, 3.85, 10.08], [-1.48, 5.04, 10.62], [-2.96, 3.35, 12.02], [2.96, 7.55, 12.55], [-1.48, 4.57, 12.55], [0.0, 5.78, 13.08], [-1.48, 4.09, 14.47], [-1.48, 2.31, 15.0], [-2.96, 5.3, 15.0], [4.44, 6.51, 15.53], [-2.96, 4.82, 16.93], [-2.96, 3.04, 17.46], [4.44, 6.03, 17.46], [0.0, 1.27, 17.99], [-1.48, 5.55, 19.39], [-1.48, 3.78, 19.91], [2.96, 6.77, 19.91], [-1.48, 2.0, 20.44], [2.96, 6.28, 21.84], [-2.96, 4.51, 22.37], [-1.48, 1.52, 22.37], [-0.0, 2.75, 22.9], [4.43, 7.02, 24.31], [-1.52, 5.28, 24.8], [2.93, 8.3, 24.81], [-1.51, 3.53, 25.37], [3.02, 7.74, 26.7], [3.36, 5.98, 27.34], [-1.49, 3.03, 27.29], [0.05, 4.14, 27.66], [-0.35, 7.52, 38.93], [-0.02, 5.86, 36.74], [-0.35, 7.52, 34.43], [-0.04, 5.85, 32.18], [-0.38, 7.66, 29.95], [2.28, 6.19, 38.93], [2.61, 4.53, 36.74], [2.28, 6.19, 34.43], [2.58, 4.49, 32.15], [2.17, 6.13, 29.92], [-2.32, 5.52, 38.93], [-1.99, 3.87, 36.74], [-2.32, 5.53, 34.43], [-1.99, 3.86, 32.13], [-2.24, 5.51, 29.85], [0.31, 4.2, 38.93], [0.64, 2.54, 36.74], [0.31, 4.2, 34.43], [0.67, 2.5, 32.16], [0.26, 4.06, 29.73], [-2.98, 8.84, 38.93], [-2.65, 7.19, 36.74], [-2.98, 8.85, 34.43], [-2.67, 7.17, 32.17], [-3.04, 8.79, 29.82], [1.63, 9.51, 38.93], [1.96, 7.85, 36.74], [1.62, 9.51, 34.43], [1.94, 7.86, 32.17], [1.65, 9.62, 29.83], [-1.66, 2.2, 38.93], [4.59, 6.52, 36.74], [-1.66, 2.21, 34.43], [4.6, 6.47, 32.16], [-1.6, 1.96, 30.08], [-4.95, 6.85, 38.93], [-4.62, 5.2, 36.74], [-4.95, 6.86, 34.43], [-4.62, 5.18, 32.13], [-4.95, 6.75, 29.79], [-1.0, 10.84, 38.93], [-0.68, 9.18, 36.74], [-1.01, 10.84, 34.43], [-0.7, 9.2, 32.16], [4.78, 4.83, 29.7]], "largest_force_eV_per_A": 0.073}, "notes_on_the_results": {"warnings": ["The joined cell has rearranged, moving an atom of O in CuGaO₂ by 1.3 Å, and another search could end elsewhere.", "The crystals have begun to react or mix, and the values include that. These atoms have lost at least half of their shortest bonds to their own crystal, and are bonded to the other: 2 O of CuGaO₂ (from Ga to Nb) and 1 Ga of CuGaO₂ (from O to Nb)."]}, "run_times": ["structure search with the learned potential PET-MAD and D3 (189 atoms): 423 s on 16 vCPUs (Intel Xeon).", "r²SCAN+rVV10 potentials and edges of a bulk crystal in our DFT code (4 atoms): 4 s on 16 vCPUs (AMD EPYC).", "HSE06 band edges of a bulk crystal in our DFT code (4 atoms): 13 s on 16 vCPUs (Intel Xeon).", "r²SCAN+rVV10 relaxation of a slab in our DFT code, 3 runs (45 to 189 atoms): 27 to 874 s each on 16 vCPUs (AMD EPYC, Intel Xeon).", "r²SCAN+rVV10 single point of a slab in our DFT code (189 atoms): 230 s on 60 vCPUs (AMD EPYC).", "r²SCAN+rVV10 single point of a slab in our DFT code, 2 runs (45 to 144 atoms): 30 to 210 s each on 16 vCPUs (AMD EPYC)."]}